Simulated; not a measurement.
{"material": "Pnma Sb₂Se₃(100) on P-4m2 InGaP₂(100) [zincblende (110)]", "family": "junctions of semiconductors and insulators", "design": {"substrate": "InGaP2", "film": "Sb2Se3", "fit": 1}, "method": "One abrupt interface between two stoichiometric slabs in vacuum, at 0 K, with the film strained to the substrate. Indices are on the axes of each space group's standard setting. Each crystal was relaxed beforehand in r²SCAN+rVV10 in VASP. The learned potential PET-MAD ranked its faces and endings, and with D3 chose the arrangement, and but for magnetic metals and some other magnets set the film's thinning and inner displacements and each slab's far face, which DFT holds as they are. r²SCAN+rVV10 in our DFT code (PAW, 480 eV, dipole correction) relaxed up to 6 Å on each side of the interface, and the same atoms of each slab alone, for up to three pairs of endings. The values are those of the pair with the highest work of separation less the cost of its two cuts, which is the potential's less what the bare slabs gain in DFT. Band edges are those of the unstrained bulk crystals in HSE06, plus any spin–orbit shift from r²SCAN in VASP, lined up by the atoms' potentials in each slab's middle, and followed to the interface along any field there.", "check_against_measurements": {"summary": "The valence offsets were compared with published measurements on 103 pairs, whatever face was measured, and the conduction offsets on 40, many of them derived from measured gaps. They were 0.91 and 0.93 eV off (root mean square). Half of the valence offsets were within 0.38 eV, but 19 missed by over 1 eV, and the worst by 3.9 eV. Sorted afterwards, those with a face that is said to be made neutral by a partly filled plane, or with a warning of a field, did no better than predicting no change, and those with a gap of over 6 eV were about 1.2 eV off. The work and the dipole are unchecked. About a fifth of the library was added after this comparison: most of its magnets, ordered alloys and semimetals, every crystal of over 24 atoms, and those with Pr, Nd or a noble gas.", "properties": {"valence offset": {"bar": "missed, with a mean error in a change of 0.92 eV, against a bar of 0.35 and 1.76 for predicting no change", "least_change_taken_as_resolved": "0.95 eV"}, "conduction offset": {"bar": "missed, with a mean error in a change of 0.70 eV, against a bar of 0.35 and 1.42 for predicting no change", "least_change_taken_as_resolved": "0.95 eV"}}}, "warnings": ["Under this face, InGaP₂'s ordered cell has planes with unlike shares of In and Ga, where a random alloy's are alike. So its bare levels and the values belong to this ordering and ending, and needn't be the alloy's.", "InGaP₂ is a small ordered cell, which stands for a crystal whose mixed atoms are usually disordered. Its gap and band edges may differ from a random one's by a few tenths of an eV.", "Nothing tests how far the two crystals would react in time, or whether this interface could be grown. Other faces, endings or oxygen contents can give very different values."], "substrate": {"formula": "InGaP2", "space_group": "P-4m2", "lattice_lengths_A": [3.985, 3.985, 5.709], "face": "(100)", "cells_in_the_ending": 1, "outer_planes_before_relaxing": "InP, GaP at 2.0 Å", "on_the_relaxed_bare_face": "each element's outermost atom lies at a depth of 0.0 Å for P, 0.6 Å for In and 2.1 Å for Ga", "hse06_gap_eV": 1.78, "r2scan_rvv10_gap_without_spin_orbit_coupling_eV": 1.39, "spin_orbit_coupling_included": true, "bare_ionisation_energy_eV": 5.42, "bare_electron_affinity_eV": 3.64}, "film": {"formula": "Sb2Se3", "space_group": "Pnma", "lattice_lengths_A": [11.993, 3.991, 11.636], "face": "(100)", "cells_in_the_ending": 1, "outer_planes_before_relaxing": "Se, SbSe at 0.9 Å, SbSe at 2.0 Å, SbSe at 3.0 Å", "on_the_relaxed_bare_face": "each element's outermost atom lies at a depth of 0.0 Å for Se and 0.9 Å for Sb", "note": "The lattice lengths are the unstrained crystal's, and the bare levels the strained film's.", "hse06_gap_eV": 1.34, "r2scan_rvv10_gap_without_spin_orbit_coupling_eV": 1.12, "spin_orbit_coupling_included": true, "bare_ionisation_energy_eV": 5.48, "bare_electron_affinity_eV": 4.14}, "fit": "1 cell of Sb₂Se₃(100) on 2 of InGaP₂(100), with [010] along [010], in 45.5 Å² and 88 atoms; the film is strained by −0.2% and −1.9% in the plane and +1.4% along its normal", "values": {"valence_offset_eV": -0.37, "conduction_offset_eV": -0.81, "work_of_separation_J_per_m2": 0.4, "shortest_distance_across_A": 2.81, "interface_dipole_eV": -0.31, "alignment": "staggered (type II), with the lower conduction edge in Sb₂Se₃ and the higher valence edge in InGaP₂"}, "standard_errors": {"work_of_separation_J_per_m2": 0.01, "valence_offset_eV": 0.02, "conduction_offset_eV": 0.02, "interface_dipole_eV": 0.19, "shortest_distance_across_A": 0.1}, "definitions": {"valence_offset_eV": "The film's valence edge less the substrate's.", "conduction_offset_eV": "The film's conduction edge less the substrate's.", "work_of_separation_J_per_m2": "The energy to part the interface into two relaxed slabs, with the film still strained.", "shortest_distance_across_A": "The shortest distance between an atom of the substrate and one of the film.", "interface_dipole_eV": "How far joining raises the film's levels against the substrate's, from where a common vacuum level puts them.", "standard_errors": "Rough allowances for tied endings, a field in a slab, charge in r²SCAN's bands or a semimetal's gap on the k-mesh. They aren't statistical, and leave out the method's own error."}, "search": ["the learned potential PET-MAD, with D3's dispersion, relaxed 32 placings of 2 pairs of endings, and has a work of separation of 0.40 J/m² for this one", "InGaP₂ ends, before relaxing and in one cell of its face, in InP, GaP at 2.0 Å", "Sb₂Se₃ ends, before relaxing and in one cell of its face, in Se, SbSe at 0.9 Å, SbSe at 2.0 Å, SbSe at 3.0 Å", "InGaP₂'s indices are on its ordered cell's axes, and its (100) is the (110) face of its parent zincblende"], "other_endings": ["in the same DFT with InGaP₂ ending in GaP, InP at 2.0 Å, which ranks 0.02 J/m² behind: valence offset −0.40 eV, conduction offset −0.84 eV, dipole −0.69 eV and work of separation 0.37 J/m², with a bare ionisation energy of 5.76 eV for InGaP₂ and Se–Ga nearest across (its joined cell's furthest atom, of Sb, moved 0.68 Å)", "another pair of endings ties with the first, in this ranking or in the potential's alone, so its values could have come first"], "bonding": "shortest distance across 2.81 Å (Se–In, the film's atom first); contacts within 1.17 times their covalent radii and 0.7 Å of both atoms' shortest: Se–In 2.2 per nm² at 2.81 Å", "structure": {"cell_A": [[3.985, 0.0, 0.0], [0.0, 11.418, 0.0], [0.0, 0.0, 61.44]], "symbols": "Ga P In P Ga P In P Ga P In P Ga P In P Ga P In P Ga P In P Ga P In P Ga P In P Ga P In P Ga P In P Ga P In P Ga P In P Se Sb Se Se Sb Sb Se Se Sb Se Se Sb Se Se Sb Sb Se Se Sb Se Se Sb Se Se Sb Sb Se Se Sb Se Se Sb Se Se Sb Sb Se Se Sb Se", "substrate_atoms": 48, "positions_from_the_learned_potential_A": [[1.99, 2.5, 7.39], [3.98, 1.45, 6.69], [0.0, 0.02, 8.83], [1.99, 4.18, 9.0], [1.99, 2.84, 10.98], [0.0, 1.52, 10.91], [0.0, 0.0, 12.93], [1.99, 4.16, 12.93], [1.99, 2.85, 14.93], [0.0, 1.55, 14.93], [0.0, 0.0, 16.92], [1.99, 4.16, 16.92], [1.99, 2.85, 18.91], [0.0, 1.55, 18.91], [0.0, 0.0, 20.9], [1.99, 4.16, 20.9], [1.99, 2.85, 22.9], [0.0, 1.55, 22.9], [3.98, 0.02, 24.91], [1.99, 4.13, 24.9], [1.99, 2.82, 26.92], [3.98, 1.52, 26.96], [3.98, 11.13, 28.75], [1.99, 4.04, 29.01], [1.99, 8.21, 7.39], [3.98, 7.16, 6.69], [0.0, 5.73, 8.83], [1.99, 9.89, 9.0], [1.99, 8.55, 10.98], [0.0, 7.23, 10.91], [0.0, 5.71, 12.93], [1.99, 9.87, 12.93], [1.99, 8.56, 14.93], [0.0, 7.26, 14.93], [0.0, 5.71, 16.92], [1.99, 9.87, 16.92], [1.99, 8.56, 18.91], [0.0, 7.26, 18.91], [0.0, 5.71, 20.9], [1.99, 9.87, 20.9], [1.99, 8.56, 22.9], [0.0, 7.26, 22.9], [3.98, 5.69, 24.86], [1.99, 9.87, 24.86], [1.99, 8.62, 26.89], [0.0, 7.28, 26.84], [3.98, 5.41, 28.47], [1.99, 9.65, 28.96], [2.0, 6.67, 54.75], [0.01, 8.35, 53.86], [0.01, 3.63, 53.89], [2.0, 10.41, 52.68], [2.0, 4.87, 52.63], [0.0, 1.14, 51.71], [0.01, 7.36, 51.48], [2.0, 2.6, 50.59], [1.99, 9.26, 50.35], [0.01, 11.07, 49.52], [2.0, 5.36, 48.55], [0.01, 3.58, 47.75], [0.0, 8.26, 47.56], [2.0, 1.64, 46.62], [2.0, 6.92, 46.36], [0.01, 10.81, 45.63], [0.01, 4.65, 45.38], [2.0, 9.45, 44.44], [2.0, 2.72, 44.24], [0.01, 0.95, 43.44], [2.0, 6.66, 42.46], [0.01, 8.43, 41.68], [0.01, 3.76, 41.48], [2.0, 10.37, 40.54], [2.0, 5.09, 40.27], [0.01, 1.2, 39.56], [0.01, 7.37, 39.3], [2.0, 2.56, 38.37], [2.0, 9.3, 38.16], [0.01, 11.07, 37.37], [2.0, 5.25, 36.37], [0.01, 3.39, 35.49], [0.01, 8.14, 35.43], [2.01, 1.66, 34.37], [2.0, 6.67, 34.18], [0.02, 10.31, 33.78], [0.01, 4.69, 33.17], [2.01, 9.37, 32.31], [2.0, 2.67, 31.9], [0.01, 0.94, 31.26]], "relaxed_positions_A": [[1.99, 2.5, 7.39], [3.98, 1.45, 6.69], [0.0, 0.02, 8.83], [1.99, 4.18, 9.0], [1.99, 2.84, 10.98], [0.0, 1.52, 10.91], [0.0, 0.0, 12.93], [1.99, 4.16, 12.93], [1.99, 2.85, 14.93], [0.0, 1.55, 14.93], [0.0, 0.0, 16.92], [1.99, 4.16, 16.92], [1.99, 2.85, 18.91], [0.0, 1.55, 18.91], [0.0, 0.0, 20.9], [1.99, 4.16, 20.9], [1.99, 2.85, 22.9], [0.0, 1.55, 22.9], [3.98, 0.01, 24.91], [1.99, 4.13, 24.91], [1.99, 2.82, 26.93], [3.98, 1.52, 26.97], [3.99, 11.11, 28.73], [1.99, 4.03, 29.02], [1.99, 8.21, 7.39], [3.98, 7.16, 6.69], [0.0, 5.73, 8.83], [1.99, 9.89, 9.0], [1.99, 8.55, 10.98], [0.0, 7.23, 10.91], [0.0, 5.71, 12.93], [1.99, 9.87, 12.93], [1.99, 8.56, 14.93], [0.0, 7.26, 14.93], [0.0, 5.71, 16.92], [1.99, 9.87, 16.92], [1.99, 8.56, 18.91], [0.0, 7.26, 18.91], [0.0, 5.71, 20.9], [1.99, 9.87, 20.9], [1.99, 8.56, 22.9], [0.0, 7.26, 22.9], [3.98, 5.68, 24.87], [1.99, 9.87, 24.87], [1.99, 8.61, 26.89], [0.0, 7.27, 26.86], [3.98, 5.42, 28.5], [1.99, 9.63, 28.97], [2.0, 6.68, 54.73], [0.01, 8.36, 53.84], [0.01, 3.64, 53.87], [2.0, 10.42, 52.65], [2.0, 4.88, 52.61], [0.0, 1.15, 51.69], [0.02, 7.37, 51.46], [2.0, 2.61, 50.57], [2.0, 9.27, 50.33], [0.01, 11.08, 49.5], [2.0, 5.37, 48.53], [0.01, 3.59, 47.73], [0.0, 8.27, 47.54], [2.0, 1.65, 46.6], [2.0, 6.93, 46.34], [0.01, 10.82, 45.61], [0.01, 4.66, 45.36], [2.0, 9.46, 44.42], [2.0, 2.73, 44.22], [0.01, 0.96, 43.42], [2.0, 6.67, 42.44], [0.01, 8.44, 41.66], [0.01, 3.77, 41.46], [2.0, 10.38, 40.51], [2.01, 5.1, 40.25], [0.01, 1.21, 39.54], [0.01, 7.38, 39.27], [2.0, 2.57, 38.35], [2.0, 9.31, 38.14], [0.01, 11.08, 37.34], [2.0, 5.28, 36.38], [0.01, 3.4, 35.48], [0.01, 8.19, 35.44], [2.0, 1.69, 34.36], [2.0, 6.69, 34.21], [0.02, 10.35, 33.75], [0.01, 4.73, 33.19], [2.01, 9.4, 32.26], [2.0, 2.69, 31.85], [0.01, 0.94, 31.24]], "largest_force_eV_per_A": 0.049}, "run_times": ["structure search with the learned potential PET-MAD and D3 (88 atoms): 138 s on 16 vCPUs (Intel Xeon).", "r²SCAN+rVV10 potentials and edges of a bulk crystal in our DFT code, 2 runs (4 to 20 atoms): 5 to 27 s each on 16 vCPUs (AMD EPYC).", "HSE06 band edges of a bulk crystal in our DFT code, 2 runs (4 to 20 atoms): 8 to 43 s each on 16 vCPUs (AMD EPYC).", "r²SCAN+rVV10 relaxation of a slab in our DFT code, 5 runs (40 to 88 atoms): 55 to 295 s each on 16 vCPUs (AMD EPYC, Intel Xeon).", "r²SCAN+rVV10 single point of a slab in our DFT code, 5 runs (40 to 88 atoms): 23 to 103 s each on 16 vCPUs (AMD EPYC)."]}